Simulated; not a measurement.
{"subject": "Segregation of Sc to the Σ5 (210)[001] symmetric tilt boundary of Ir (fcc)", "series": ["Guests at the Σ5 (210)[001] symmetric tilt boundary of Ir (fcc), in which the guest changes", "Sc at the grain boundaries of Ir (fcc), in which the boundary changes", "Sc at the Σ5 (210)[001] symmetric tilt boundary of fcc metals, in which the host changes"], "method": "Plane-wave PAW r²SCAN, at a cutoff of 570 eV, with no spin–orbit coupling, zero-point energy or entropy. The periodic cell has 150 sites and one guest for every 0.83 nm² of the boundary, 8.6 Å from its images. Its size is fixed, and its second boundary, whose atoms are held, is 13.3 Å away. The learned potential PET-MAD proposed forms at the boundary from 24 starts. r²SCAN relaxed 7 of those forms, mostly the likeliest to be lowest. The perfect crystal, in a cell of 108 sites, was searched likewise. The starts had the guest both on sites and in holes, and an atom that it replaces goes to the perfect crystal. The boundary has more symmetry than the whole cell, so some of the forms that were relaxed may be near copies. Only the lowest of any that match is listed. A guest beside a vacancy wasn't tried, and a large one may lie lower there. Relaxations ran to 0.015 eV/Å, looser than the program's default, on 5 k-points with a Gaussian smearing of 0.25 eV. Each energy is a single point on 25 k-points, at a smearing of 0.15 eV, with a search for lower electronic states, extrapolated to no smearing. In those the program solves a few k-points and interpolates to the rest, which isn't its default, and the search's trials take a coarser mesh. The other cells' meshes are about as dense. The other methods are such single points on r²SCAN's lowest structures, scaled to their own volume of Ir: PBEsol (330 eV, lengths × 0.9959) and RPBE (330 eV, lengths × 1.011). Neighbours are an element's atoms up to 1.25 times as far as its nearest. A segregation energy is a form's energy less that of the guest's lowest form in the perfect crystal, so a negative one means that the boundary binds it. Whether the guest would dissolve or precipitate isn't tested.", "known_errors": "In our tests on 14 cases in metals, twice the area moved the lowest segregation energy by 0.04 eV on average (6% of the mean size, and at most 0.20 eV), and the change in the work of separation by 0.05 eV on average (5% of the mean size, and at most 0.39 eV). Harder searches on other potentials found a form over 0.05 eV lower, in the bulk or at the boundary, in none of 40 random cases, and on the faces in 1 of 40.", "lab_check": "This sort missed its lab check, of segregation energies in metals. Differences between guests' enthalpies in one metal were off by 0.43 eV, or 139% of their measured size. The median of three of our higher-energy boundaries stood for a polycrystal. Ours is the lowest site's energy at 0 K, while a measurement is made hot, and averages over many sites.", "clean_boundary": {"method": "r²SCAN", "crystal": "fcc", "sigma": 5, "disorientation_deg": 36.87, "energy_J_m2": 1.634, "excess_volume_A": 0.4, "work_of_separation_J_m2": 5.07, "roomiest_hole_radius_A": 2.25, "roomiest_hole_radius_in_the_bulk_A": 1.92, "repeat_in_coincidence_cells": 1, "found_by": "A search of 5,099 trials on interatomic potentials, ranked by the learned PET-MAD, varied the grains' slide, the boundary's number of atoms and its repeat, at the crystal's composition. r²SCAN relaxed the lowest candidates, and this is the lowest of those that ended soundly, or the simplest that ties with it."}, "in_the_perfect_crystal": [{"form": "in place of Ir", "r²SCAN": {"site_without_the_guest": {"neighbours": "12 Ir at a mean 2.72 Å", "Voronoi_volume_A3": 14.2}, "guest_to_neighbours_A": {"Ir": [2.74, 2.74, 2.74, 2.74, 2.74, 2.74, 2.74, 2.74, 2.74, 2.74, 2.74, 2.74]}, "guest_Voronoi_volume_A3": 14.5, "largest_move_of_the_host_A": 0.03, "guest_Bader_charge_e": 1.6}}], "at_the_boundary": [{"form": "in place of Ir, on the plane (the roomiest site)", "r²SCAN": {"site_without_the_guest": {"neighbours": "12 Ir at a mean 2.85 Å", "Voronoi_volume_A3": 16.9}, "guest_to_neighbours_A": {"Ir": [2.86, 2.86, 2.86, 2.86, 2.86, 2.87, 2.88, 2.88, 2.89, 2.89, 2.9, 2.9]}, "guest_Voronoi_volume_A3": 17.5, "largest_move_of_the_host_A": 0.07, "guest_Bader_charge_e": 1.68, "segregation_energy_eV": -0.77}}, {"form": "in place of Ir, 1.8 Å from the plane", "r²SCAN": {"site_without_the_guest": {"neighbours": "11 Ir at a mean 2.74 Å", "Voronoi_volume_A3": 15.5}, "guest_off_that_site_A": 0.33, "guest_to_neighbours_A": {"Ir": [2.7, 2.72, 2.72, 2.76, 2.76, 2.82, 2.85, 2.85, 2.96, 2.96, 3.05, 3.37]}, "guest_Voronoi_volume_A3": 16.8, "largest_move_of_the_host_A": 0.15, "guest_Bader_charge_e": 1.66, "segregation_energy_eV": -0.53}}, {"form": "in place of Ir, 2.8 Å from the plane", "r²SCAN": {"site_without_the_guest": {"neighbours": "12 Ir at a mean 2.73 Å", "Voronoi_volume_A3": 14.3}, "guest_to_neighbours_A": {"Ir": [2.64, 2.64, 2.72, 2.72, 2.74, 2.77, 2.79, 2.79, 2.8, 2.8, 2.84, 2.92]}, "guest_Voronoi_volume_A3": 14.9, "largest_move_of_the_host_A": 0.1, "guest_Bader_charge_e": 1.61, "segregation_energy_eV": -0.22}}, {"form": "in place of Ir, 3.6 Å from the plane (the tightest site)", "r²SCAN": {"site_without_the_guest": {"neighbours": "12 Ir at a mean 2.72 Å", "Voronoi_volume_A3": 14.2}, "guest_to_neighbours_A": {"Ir": [2.65, 2.71, 2.71, 2.72, 2.73, 2.73, 2.74, 2.76, 2.76, 2.76, 2.79, 2.79]}, "guest_Voronoi_volume_A3": 14.5, "largest_move_of_the_host_A": 0.07, "guest_Bader_charge_e": 1.6, "segregation_energy_eV": 0.06}}], "lowest_form": {"segregation_energy_eV": {"r²SCAN": -0.77, "PBEsol": -0.81, "RPBE": -0.8}, "agreement": "The methods agree on the sign. In r²SCAN, PBEsol and RPBE the boundary binds the guest. They span 0.04 eV, or 5% of the largest."}, "cohesion": {"method": "The cell is parted at the weakest cut that was found for the clean boundary (others may be as weak) by 13 Å of vacuum, with a dipole correction, and relaxed. The change in the work of separation is the guest's energy on the faces less that in its lowest form at the boundary (Rice and Wang's measure), so a positive one strengthens it and a negative one embrittles it. This is ideal brittle parting, with no plasticity, and it matters only as far as the guest gathers there. r²SCAN relaxed 3 of the potential's forms on the faces. Some places that would also draw an added Ir atom out of the perfect crystal aren't counted for an added guest.", "lab_check": "This sort passed its lab check, of the sign of a guest's effect on cohesion in metals. Most of those measurements are loose, and the size of the change is unchecked.", "doubts": ["Some of these results are doubtful; see the notes after them."], "with_the_guest_in_its_lowest_form_on_or_just_under_either_face": {"form": "in place of Ir, 0.3 Å beyond the outermost plane of a face", "r²SCAN": {"site_without_the_guest": {"neighbours": "6 Ir at a mean 2.63 Å"}, "guest_to_neighbours_A": {"Ir": [2.71, 2.71, 2.77, 2.78, 2.78, 2.9]}, "largest_move_of_the_host_A": 0.09, "guest_Bader_charge_e": 1.63, "change_in_work_function_eV": -0.6, "segregation_energy_eV": -1.42}, "change_in_work_of_separation_eV_per_guest": {"r²SCAN": -0.65, "PBEsol": -0.79, "RPBE": -0.47}, "at_this_coverage": {"r²SCAN": {"J_m2": -0.13, "percent_of_the_clean_work": -2.5}}, "agreement": "The methods agree on the sign. In r²SCAN, PBEsol and RPBE it lowers the work of separation of the boundary. They span 0.32 eV, or 41% of the largest."}, "with_the_guest_left_where_that_cut_finds_it": "the same form", "notes_on_the_results": {"doubts": ["So its faces are metastable, and the value of a guest that disturbs them is unsure by up to about 0.5 eV."]}}, "structure": {"about": "The lowest form at the boundary, relaxed in r²SCAN, in Å, from the guest outwards. The boundary is normal to z.", "cell": [[9.612, 4.299, 0.0], [0.0, 8.598, 0.0], [0.0, 0.0, 26.601]], "atoms": "Sc 0.00 0.00 0.00; Ir 1.94 -0.83 -1.93; Ir -1.94 -0.83 -1.93; Ir 0.00 -2.59 -1.21; Ir -1.94 -0.85 1.93; Ir 1.94 -0.85 1.93; Ir 0.00 -2.61 1.21; Ir -1.96 1.73 1.21; Ir 1.96 1.73 1.21; Ir 1.96 1.74 -1.21; Ir -1.96 1.74 -1.21; Ir 0.00 0.90 2.75; Ir 0.00 0.91 -2.75; Ir -3.81 -0.03 0.00; Ir 3.81 -0.03 0.00; Ir 0.00 3.42 1.88; Ir 0.00 3.43 -1.88; Ir 0.00 -1.64 -3.67; Ir 0.00 -1.66 3.66; Ir 1.93 4.28 0.00; Ir -1.93 -4.32 0.00; Ir -3.85 -2.57 -1.21; Ir 3.85 -2.57 -1.21; Ir -3.84 -2.58 1.20; Ir 1.92 -3.40 -2.78; Ir -1.92 -3.40 -2.78; Ir -1.92 -3.42 2.78; Ir 1.92 -3.42 2.78; Ir -3.85 0.88 2.79; Ir 3.85 0.88 2.79; Ir -3.85 0.89 -2.79; Ir 3.85 0.89 -2.79; Ir -1.92 0.03 4.50; Ir 1.92 0.05 -4.50; Ir -1.92 0.05 -4.50; Ir 1.92 0.03 4.50; Ir -1.92 2.63 3.68; Ir 1.92 2.63 3.68; Ir -1.92 2.64 -3.68; Ir 1.92 2.64 -3.68; Ir 3.87 3.48 1.89; Ir 3.87 3.49 -1.89; Ir 3.86 -1.66 -3.70; Ir -3.86 -1.66 -3.70; Ir -3.86 -1.68 3.70; Ir 3.86 -1.68 3.70; Ir 0.00 1.76 5.39; Ir 0.00 1.78 -5.39; Ir 0.00 -4.25 -4.49; Ir 0.00 -4.27 4.49; Ir -1.92 -2.53 -5.36; Ir 1.92 -2.53 -5.36; Ir -1.92 -2.55 5.36; Ir 1.92 -2.55 5.36; Ir 0.00 -0.81 -6.26; Ir 0.00 -0.83 6.26; Ir -3.87 -5.10 -1.89; Ir -3.87 -5.11 1.89; Ir -3.84 1.75 5.36; Ir 3.84 1.75 5.36; Ir -3.84 1.77 -5.36; Ir 3.84 1.77 -5.36; Ir 3.85 6.01 1.21; Ir -3.84 -4.25 -4.50; Ir -3.84 -4.27 4.50; Ir 3.84 4.33 4.50; Ir 3.84 4.34 -4.50; Ir -1.92 0.88 7.05; Ir 1.93 0.88 7.05; Ir -1.92 0.90 -7.05; Ir 1.93 0.90 -7.05; Ir -3.84 -0.81 -6.27; Ir 3.84 -0.81 -6.27; Ir -3.84 -0.83 6.27; Ir 3.84 -0.83 6.27; Ir 1.92 3.47 6.27; Ir 1.92 3.49 -6.27; Ir 0.00 -3.40 -7.04; Ir 0.00 -3.42 7.04; Ir -1.92 -5.11 -6.27; Ir -1.92 -5.13 6.27; Ir -1.92 -1.68 -7.95; Ir 1.92 -1.68 -7.95; Ir -1.92 -1.71 7.95; Ir 1.92 -1.71 7.95; Ir 0.00 2.59 7.95; Ir 0.00 2.61 -7.95; Ir -3.84 -3.40 -7.05; Ir -3.84 -3.42 7.05; Ir 0.00 0.04 -8.83; Ir 0.00 0.02 8.83; Ir 3.85 2.59 7.95; Ir 3.85 2.61 -7.95; Ir 3.85 5.18 7.05; Ir 3.85 5.20 -7.05; Ir -3.85 0.04 -8.82; Ir -3.84 0.02 8.82; Ir 3.85 0.04 -8.82; Ir 3.85 0.02 8.82; Ir 0.00 -2.56 -9.63; Ir 0.00 -2.58 9.63; Ir -1.92 1.72 9.63; Ir 1.92 1.72 9.63; Ir -1.92 1.74 -9.63; Ir 1.92 1.74 -9.63; Ir -1.92 -4.26 -8.82; Ir -1.92 -4.28 8.82; Ir 1.92 4.32 8.82; Ir 1.92 4.34 -8.82; Ir -3.84 -5.98 -7.95; Ir -3.84 -6.00 7.95; Ir -3.84 -2.56 -9.63; Ir 3.85 -2.56 -9.63; Ir -3.84 -2.58 9.63; Ir -1.92 -0.82 -10.52; Ir 1.92 -0.82 -10.52; Ir -1.92 -0.84 10.52; Ir 1.92 -0.84 10.52; Ir 0.00 3.46 10.52; Ir 0.00 3.48 -10.52; Ir 0.00 0.90 -11.43; Ir 0.00 0.88 11.43; Ir 3.85 3.46 10.52; Ir 3.85 3.48 -10.52; Ir 3.85 6.02 9.63; Ir -1.92 -3.40 -11.43; Ir 1.92 -3.40 -11.43; Ir -1.92 -3.42 11.43; Ir 1.92 -3.42 11.43; Ir -3.84 0.90 -11.43; Ir -3.84 0.88 11.43; Ir 3.85 0.90 -11.43; Ir 3.85 0.88 11.43; Ir 0.00 -1.64 -12.10; Ir 0.00 -1.66 12.10; Ir -3.84 -5.12 -10.53; Ir -3.84 -5.14 10.52; Ir -1.92 2.63 12.10; Ir 1.92 2.63 12.10; Ir -1.92 2.66 -12.10; Ir 1.92 2.66 -12.10; Ir -3.84 -1.64 -12.10; Ir 3.85 -1.64 -12.10; Ir -3.84 -1.66 12.10; Ir 3.85 -1.66 12.10; Ir -1.92 0.09 -13.29; Ir 1.92 0.09 -13.29; Ir 0.00 -4.21 -13.29; Ir -3.84 -4.21 -13.29; Ir 3.85 4.39 -13.29"}, "run_times": ["relaxations with the learned potential PET-MAD, which propose the guest's sites, 3 runs (108 to 150 atoms): 141 to 192 s each on 16 vCPUs (AMD EPYC).", "r²SCAN relaxation, 4 runs (108 to 109 atoms): 135 to 628 s each on 8 vCPUs (AMD EPYC).", "r²SCAN single point, with a search for lower electronic states, in the DFT code, 8 runs (108 to 150 atoms): 302 to 2,823 s each on 16 vCPUs (AMD EPYC, Intel Xeon).", "r²SCAN single point, with a search for lower electronic states, in the DFT code, 2 runs (108 to 150 atoms): 46 to 119 s each on one H200.", "PBEsol stresses of the perfect crystal, for its lattice, in the DFT code (1 atoms): 5 s on 16 vCPUs (AMD EPYC).", "PBEsol single point, with a search for lower electronic states, in the DFT code, 2 runs (108 atoms): 139 to 161 s each on 8 vCPUs (AMD EPYC).", "RPBE stresses of the perfect crystal, for its lattice, in the DFT code (1 atoms): 5 s on 16 vCPUs (AMD EPYC).", "RPBE single point, with a search for lower electronic states, in the DFT code, 2 runs (108 atoms): 145 to 215 s each on 8 vCPUs (AMD EPYC).", "r²SCAN relaxation, 9 runs (150 atoms): 15 to 27 s each on one H200.", "r²SCAN relaxation, 3 runs (150 atoms): 14 to 16 s each on one H100.", "r²SCAN relaxation, 2 runs (150 atoms): 422 to 446 s each on 16 vCPUs (AMD EPYC, Intel Xeon).", "PBEsol single point, with a search for lower electronic states, in the DFT code, 2 runs (150 atoms): 24 to 33 s each on one H200.", "PBEsol single point, with a search for lower electronic states, in the DFT code, 2 runs (150 atoms): 548 to 561 s each on 16 vCPUs (AMD EPYC).", "RPBE single point, with a search for lower electronic states, in the DFT code, 2 runs (150 atoms): 34 to 37 s each on one H200.", "RPBE single point, with a search for lower electronic states, in the DFT code, 2 runs (150 atoms): 440 to 690 s each on 16 vCPUs (AMD EPYC).", "r²SCAN single point, with a search for lower electronic states, in the DFT code (150 atoms): 130 s on one H100."]}